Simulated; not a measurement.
{"title": "Ordered monolayers of R–COOH (R = benzyl) on bare Co(0001)", "method": "Plane-wave PAW DFT in VASP 6.6.1, at 0 K with no vibrations. rev-vdW-DF2 relaxed the structures, and r²SCAN+rVV10, optB88-vdW and BEEF-vdW are single points on those. The three vdW-DFs use VASP's recommended PAW datasets at 500 eV, and r²SCAN+rVV10 harder ones at 600 eV. The single points have real-space projectors, a dipole correction and on a metal a finer mesh of k-points than the relaxations. Smearing is Gaussian, of 0.15 eV on a metal and otherwise 0.03, and energies are extrapolated to none. At each density, rigid molecules with extended chains were packed from random starts, the learned potential PET-MAD-S with D3 relaxed and varied the best of those, and DFT relaxed the lowest few. The free molecule is the lowest of up to four conformers, with its chain extended. Where a layer seemed to lie too high it had a further start, which was built from a like layer with another tail or on a like face, or came from a longer search on the potential. Further searches started with a ring lying flat on the face, and at each density also with an upright molecule beside it. That one had to stay bound to the face. The face is a ferromagnet, with collinear spins.", "known_errors": "This kind of calculation missed our marks against measured monolayers, each of which was compared at its measured density, or else at the one with the lowest energy per molecule. For 33 layers the change of work function was off by 0.5 to 0.6 eV (69 to 87%, by the functional), mostly too negative, which is about as poor as guessing one value. Only 8 of those were measured from a clean face, and there rev-vdW-DF2 was off by 0.4 eV (56%). The tilts of 22 were off by 23° (109%), mostly too large. The thicknesses of 13 were off by 18%, and the densities of 18 by 19%, both mostly too small. The energies are unchecked. A second, harder search of 55 random layers found a packing over 0.1 eV lower for 3 of them, by up to 0.3 eV (16%). It moved their changes of work function, which depend strongly on the packing, by about 0.14 eV (12%) on average, and by up to 1.6 eV. Finer k-points moved 16 layers' energies by at most 0.02 eV (0.3% on average). The layer is a perfect crystal with at most three molecules in its cell, on a flat face. So small a cell can space the heads unevenly, which overstates a layer's crowding. A real layer has disordered chains, domains and pinholes, and may rebuild the face, as thiolates do on Cu, Ag and Au by binding adatoms. The search started from the stated form of the head, with acidic protons free to move, so another form may be lower. No barrier to forming the layer, or to its falling apart, was calculated. The energies leave out the entropy that a gas loses on binding, and any solvent, so they don't by themselves say which density forms. ", "face": {"name": "bare Co(0001)", "made": "The slab was cut from the bulk crystal, with 4 atomic layers. The lowest 2 are held at the bulk's places. It keeps the lattice constants of r²SCAN+rVV10, and was relaxed again in each layer's own cell."}, "molecule": {"formula": "C₈H₈O₂", "smiles": "OC(=O)Cc1ccccc1", "R": "benzyl"}, "equation": "R–COOH → RCOO* + ½ H₂", "notation": "* marks what is on the face, and a negative energy is downhill from the clean face and the gas. A tilt is from the face's normal, and the thickness runs from the clean face's highest atom to each molecule's highest, both other than H, and is averaged over the cell's molecules. The change of work function is that of the vacuum level over the face, against that under the slab. The change of moment is the whole cell's spin less the clean slab's, and is uncertain by about 0.2 μB, a third of a thiolate's.", "layers": [{"molecules_per_nm²": 4.76, "area_per_molecule_Å²": 21.0, "molecules_in_the_cell": 2, "k_points": "7×7, and 5×5 in r²SCAN+rVV10", "energy_of_the_equation_per_molecule_eV": {"rev-vdW-DF2": -1.4, "r²SCAN+rVV10": -1.51, "optB88-vdW": -1.66, "BEEF-vdW": -0.85}, "energy_per_area_in_rev-vdW-DF2_eV_per_nm²": -6.6, "change_of_work_function_eV": {"rev-vdW-DF2": -1.36, "r²SCAN+rVV10": -1.4, "optB88-vdW": -1.29, "BEEF-vdW": -1.17}, "change_of_moment_per_molecule_μB": {"rev-vdW-DF2": 0.0, "r²SCAN+rVV10": 0.3, "optB88-vdW": 0.0, "BEEF-vdW": 0.0}, "work_function_of_the_clean_slab_eV": {"rev-vdW-DF2": 5.23, "r²SCAN+rVV10": 5.1, "optB88-vdW": 5.23, "BEEF-vdW": 5.14}, "tilt_of_each_tail_degrees": [41, 39], "thickness_Å": 7.5, "each_molecule's_bonds_to_the_face_Å": ["O–Co 1.96, O–Co 2.00", "O–Co 1.97, O–Co 1.97"], "packings_relaxed_with_the_potential": 80, "DFT's_other_packings_above_it_eV_per_molecule": [0.01, 0.08]}, {"molecules_per_nm²": 3.81, "area_per_molecule_Å²": 26.3, "molecules_in_the_cell": 2, "k_points": "5×7, and 4×5 in r²SCAN+rVV10", "energy_of_the_equation_per_molecule_eV": {"rev-vdW-DF2": -1.68, "r²SCAN+rVV10": -1.77, "optB88-vdW": -1.72, "BEEF-vdW": -0.52}, "energy_per_area_in_rev-vdW-DF2_eV_per_nm²": -6.4, "change_of_work_function_eV": {"rev-vdW-DF2": -1.09, "r²SCAN+rVV10": -1.21, "optB88-vdW": -1.03, "BEEF-vdW": -0.91}, "change_of_moment_per_molecule_μB": {"rev-vdW-DF2": -0.9, "r²SCAN+rVV10": -0.1, "optB88-vdW": -0.9, "BEEF-vdW": -0.8}, "work_function_of_the_clean_slab_eV": {"rev-vdW-DF2": 5.23, "r²SCAN+rVV10": 5.11, "optB88-vdW": 5.23, "BEEF-vdW": 5.14}, "tilt_of_each_tail_degrees": [106, 61], "thickness_Å": 5.0, "each_molecule's_bonds_to_the_face_Å": ["C–Co 2.00, C–Co 2.03, C–Co 2.04, O–Co 2.04, O–Co 2.04, C–Co 2.17, C–Co 2.18, O–Co 2.21, C–Co 2.22, C–Co 2.45", "O–Co 1.99, O–Co 2.03"], "packings_relaxed_with_the_potential": 78, "DFT's_other_packings_above_it_eV_per_molecule": [0.18], "doubts": ["Some of these results are doubtful; see the notes after them."], "notes_on_the_results": {"doubts": ["A ring has leant over, and binds the metal through its own carbons, so its values are unlike an upright layer's, which in BEEF-vdW is often the lower."]}}, {"molecules_per_nm²": 3.17, "area_per_molecule_Å²": 31.5, "molecules_in_the_cell": 2, "k_points": "5×6, and 4×4 in r²SCAN+rVV10", "energy_of_the_equation_per_molecule_eV": {"rev-vdW-DF2": -1.97, "r²SCAN+rVV10": -1.95, "optB88-vdW": -2.03, "BEEF-vdW": -0.94}, "energy_per_area_in_rev-vdW-DF2_eV_per_nm²": -6.3, "change_of_work_function_eV": {"rev-vdW-DF2": -0.96, "r²SCAN+rVV10": -1.03, "optB88-vdW": -0.93, "BEEF-vdW": -0.77}, "change_of_moment_per_molecule_μB": {"rev-vdW-DF2": -0.9, "r²SCAN+rVV10": -0.1, "optB88-vdW": -0.9, "BEEF-vdW": -0.8}, "work_function_of_the_clean_slab_eV": {"rev-vdW-DF2": 5.23, "r²SCAN+rVV10": 5.14, "optB88-vdW": 5.24, "BEEF-vdW": 5.14}, "tilt_of_each_tail_degrees": [104, 71], "thickness_Å": 4.6, "each_molecule's_bonds_to_the_face_Å": ["O–Co 2.03, O–Co 2.04, C–Co 2.07, C–Co 2.07, C–Co 2.10, C–Co 2.12, C–Co 2.13, O–Co 2.15, C–Co 2.21, C–Co 2.40", "O–Co 1.99, O–Co 2.02"], "packings_relaxed_with_the_potential": 74, "DFT's_other_packings_above_it_eV_per_molecule": [0.12], "doubts": ["Some of these results are doubtful; see the notes after them."], "notes_on_the_results": {"doubts": ["A ring has leant over, and binds the metal through its own carbons, so its values are unlike an upright layer's, which in BEEF-vdW is often the lower."]}}], "between_the_densities": {"molecules_per_nm²_with_the_lowest_energy_per_molecule": {"rev-vdW-DF2": 3.17, "r²SCAN+rVV10": 3.17, "optB88-vdW": 3.17, "BEEF-vdW": 3.17}, "one_density_is_within_0.05_eV_of_the_lowest_in_every_method": true, "energy_of_each_added_molecule_eV": {"from 3.17 to 3.81 per nm²": {"rev-vdW-DF2": -0.2, "r²SCAN+rVV10": -0.9, "optB88-vdW": -0.2, "BEEF-vdW": 1.6}, "from 3.81 to 4.76 per nm²": {"rev-vdW-DF2": -0.3, "r²SCAN+rVV10": -0.4, "optB88-vdW": -1.4, "BEEF-vdW": -2.1}}, "note": "An added molecule's energy is a small difference between two layers, which magnifies their errors several times."}, "structure_of_one_layer": {"molecules_per_nm²": 4.76, "cell_Å": [[-1.232, 6.4, 0.0], [-6.158, -2.133, 0.0], [0.0, 0.0, 36.0]], "atoms_Å": ["Co -4.93 1.42 1.00 held", "Co -3.69 0.71 3.00 held", "Co -4.92 1.41 5.06", "Co -3.66 0.73 7.04", "Co -6.16 3.56 1.00 held", "Co -4.93 2.84 3.00 held", "Co -6.18 3.57 5.05", "Co -4.92 2.83 6.93", "Co -2.46 1.42 1.00 held", "Co -1.23 0.71 3.00 held", "Co -2.47 1.41 5.02", "Co -1.22 0.71 6.92", "Co -3.69 3.56 1.00 held", "Co -2.46 2.84 3.00 held", "Co -3.70 3.55 5.00", "Co -2.48 2.84 6.89", "Co -3.69 -0.71 1.00 held", "Co -3.69 4.98 3.00 held", "Co -3.71 -0.70 5.05", "Co -3.69 4.96 6.90", "Co -6.16 -0.71 1.00 held", "Co -4.93 -1.42 3.00 held", "Co -6.14 -0.70 5.05", "Co -4.90 -1.44 7.04", "Co -1.23 3.56 1.00 held", "Co -6.16 0.71 3.00 held", "Co -1.20 3.56 5.05", "Co -6.17 0.71 7.05", "Co -2.46 5.69 1.00 held", "Co -1.23 4.98 3.00 held", "Co -2.44 5.68 5.02", "Co -1.27 4.97 7.05", "O -6.42 0.71 9.00", "C -7.21 1.53 9.58", "O -7.73 2.56 9.00", "C -7.64 1.18 10.98", "C -7.50 2.20 12.09", "C -7.35 3.58 11.87", "C -7.23 4.45 12.96", "C -7.25 3.97 14.27", "C -7.40 2.60 14.49", "C -7.53 1.73 13.41", "H -7.13 0.25 11.26", "H -8.71 0.90 10.89", "H -7.32 3.97 10.85", "H -7.11 5.52 12.78", "H -7.14 4.66 15.10", "H -7.42 2.20 15.51", "H -7.64 0.65 13.59", "O -4.42 -1.51 8.95", "C -3.76 -0.59 9.54", "O -3.40 0.51 8.98", "C -3.25 -0.89 10.93", "C -3.51 0.09 12.05", "C -3.09 -0.30 13.33", "C -3.32 0.52 14.44", "C -3.96 1.75 14.27", "C -4.37 2.14 13.00", "C -4.16 1.32 11.89", "H -2.16 -1.00 10.80", "H -3.63 -1.89 11.21", "H -2.58 -1.26 13.46", "H -2.98 0.20 15.42", "H -4.15 2.40 15.13", "H -4.89 3.09 12.88", "H -4.50 1.63 10.90"]}, "run_times": ["rev-vdW-DF2 relaxation of a molecule in VASP, with the learned potential PET-MAD-S choosing the steps, 2 runs (18 atoms): 328 to 359 s each on 32 vCPUs (AMD EPYC).", "single points of a molecule in VASP, in rev-vdW-DF2, optB88-vdW, BEEF-vdW (18 atoms): 261 s on 32 vCPUs (Intel Xeon).", "single points of a molecule in VASP, in r²SCAN+rVV10 (18 atoms): 386 s on 32 vCPUs (AMD EPYC).", "rev-vdW-DF2 relaxation of a molecule in VASP, with the learned potential PET-MAD-S choosing the steps (2 atoms): 160 s on 8 vCPUs (AMD EPYC).", "single points of a molecule in VASP, in rev-vdW-DF2, optB88-vdW, BEEF-vdW (2 atoms): 206 s on 8 vCPUs (AMD EPYC).", "single points of a molecule in VASP, in r²SCAN+rVV10 (2 atoms): 183 s on 8 vCPUs (AMD EPYC).", "search over packings with the learned potential PET-MAD-S and D3, 5 runs (66 to 82 atoms): 537 to 1,480 s each on 32 vCPUs (AMD EPYC, Intel Xeon).", "rev-vdW-DF2 relaxation in VASP, with the learned potential PET-MAD-S choosing the steps, 9 runs (66 to 82 atoms): 2,241 to 11,064 s each on 32 vCPUs (AMD EPYC).", "rev-vdW-DF2 relaxation in VASP, with the learned potential PET-MAD-S choosing the steps, 16 runs (24 to 48 atoms): 2,120 to 9,460 s each on 16 vCPUs (AMD EPYC, Intel Xeon).", "single points in VASP, in rev-vdW-DF2, optB88-vdW, BEEF-vdW, with spin, 14 runs (32 to 82 atoms): 3,709 to 11,304 s each on 32 vCPUs (AMD EPYC, Intel Xeon).", "single points in VASP, in r²SCAN+rVV10, with spin, 6 runs (32 to 82 atoms): 7,557 to 18,542 s each on 32 vCPUs (AMD EPYC, Intel Xeon).", "search over packings with the learned potential PET-MAD-S and D3, 2 runs (41 atoms): 669 to 694 s each on 16 vCPUs (AMD EPYC)."]}